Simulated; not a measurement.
{"property": "local vibrational modes of a defect", "host": "4H-SiC", "formula": "SiC", "defect": "F on a site of C paired with Sc on a site of Si", "symbol": "F_C–Sc_Si", "charge": "+1", "space_group_of_the_host": "P6_3mc", "series": ["Local modes of F on a site of C paired with another defect, in 4H-SiC", "Local modes of F_C–Sc_Si in 4H-SiC, by charge", "Local modes of F_C–Sc_Si(+1) across hosts"], "method": "Every value is calculated by DFT, and not measured, in the plane-wave PAW program VASP 6.6.1, and is in the meta-GGA r²SCAN unless it's under another method's name. The cell has 96 sites, on the lattice of r²SCAN in our DFT code, with one mean-value k-point, a cutoff of 500 eV and the PAW files C_GW_new, F_GW_new, Sc_sv_GW and Si. Its charge has a uniform background, and its forces no correction for that. Each run began with a rough one in PBEsol, from neutral atoms, whose mismatch in charge can set off a BRMIX warning there. The form and spin that it starts from were the lowest at this charge in HSE06, in a search of many sites, shapes and spins in our DFT code, on an earlier build, in which this charge is stable for some Fermi levels. That leaves out states whose carrier spreads into the host's bands. Such a search misses a lower form in about 4% of cases. r²SCAN relaxed that start, and moved the light atom (F#1) by ±0.02 Å along three axes. The other force constants began as the perfect supercell's in r²SCAN, with guessed springs for new bonds. Those that a local mode needs were then calculated, by further moves along it, until at least 95% of it lay along calculated moves. That analysis is by our own code. To compare methods, the screened hybrid HSE06 and the GGAs PBEsol and RPBE were each set to relax the defect in that cell, and to move one light atom there along its stiffest axis. All keep that one lattice. Each method's own would change its values. There is no dispersion term, spin–orbit coupling, temperature or zero-point expansion of the lattice.", "lab_check": "For modes of heavier atoms, r²SCAN passed a check against 45 measured lines in semiconductors, with none in an oxide. It found no mode for one. Its harmonic values of the rest were 2.0% off on average and 9% at worst, and its changes between defects in one host were 8% off, with the right sign in 269 of the 270 that were over 3%. HSE06 was about 2% off, and PBEsol and RPBE 3 to 4% too low. Over both H and heavier atoms, 45 isotope shifts were 4.6% off. Most of the measured lines were read in abstracts, reviews and tables, and no mode in a gap of the host's bands was among them.", "known_error": "In 95 defects in oxides, nitrides and other crystals with wide gaps, a cell of about twice this size changed local modes by 0.5% on average and 2.6% at most, but for one that relaxed otherwise. A 2×2×2 k-mesh changed those of about 120 defects by 0.2% on average and 3% at most. Harder PAW files at 950 eV changed 115 defects' modes by 0.5% on average and 7% at most. Moving every atom changed three defects' by at most 0.2%. A mode near a band's edge can count as local in one cell and not in another, and one can be missed if it's weakly localised, above all in a gap, or if it lies mostly on a displaced neighbour. Under 1,000 cm⁻¹ HSE06's values, which come from its forces, are now and then rough. ", "definitions": "A local mode here lies outside the perfect crystal's phonon bands (over 1% above their top, or in a gap and 2.5% clear of them), and has at least 30% of its kinetic energy on the light atoms and their neighbours. The defect's other atoms may have modes of their own, which are given apart, and only where they were calculated and lie over 2% above the bands. The point group is that of the atoms within about 3 Å of the defect, to 0.05 Å. Modes that it makes degenerate are given as one, at their mean, since the cell's shape and its k-points can split them, and can lower the point group too. Wavenumbers are harmonic unless they're called anharmonic, and are for each element's commonest isotope. Whether a mode shows in infrared absorption or Raman scattering isn't calculated. A light atom's force constants and own wavenumbers are with every other atom held, along its three principal axes, and aren't lines of a spectrum. Its quartiles are those of the wavenumbers among which its kinetic energy along that axis is shared once all atoms move. Inside the host's bands these are rough, since they rest mostly on the perfect crystal's force constants, and are no sharp lines. A small v is a vacancy.", "notes": ["In the search this charge was stable over less than 0.15 eV of Fermi levels in HSE06, so it may not occur in equilibrium."], "structure_in_r²SCAN": {"shape": "One F lies 0.66 Å from a 4-fold site of C, with 2 Si at 1.87 to 1.88 Å and 1 Sc at 2.11 Å. One Sc lies on a 4-fold site of Si, with 4 C at 2.09 to 2.91 Å and 1 F at 2.11 Å. Those two atoms are 2.11 Å apart.", "point_group": "Cs", "atoms_Å": {"F#1": "0.000 0.000 0.000", "Si#2": "-0.362 1.813 0.302", "Si#3": "1.394 -1.232 0.302", "Sc#4": "-1.825 -1.062 -0.088", "Si#5": "-0.449 -0.269 -2.601"}, "largest_force_left_eV/Å": 0.009}, "electrons_in_r²SCAN": {"net_spin_μB": 1, "moments_in_the_atoms'_spheres_μB": {"Sc#4": 0.05, "Si#5": 0.21}, "least_gap_within_one_spin_at_the_k_point_eV": 1.57, "energies_of_other_net_spins_above_it_unrelaxed_eV": {"3 μB": 2.6}}, "top_of_the_host's_phonon_bands_in_r²SCAN": "956 cm⁻¹, from the force constants of a perfect cell of 160 sites. Those lack the long-range field of the longest longitudinal optical waves, which may lie higher, or in a gap. Without that field a gap among the optical bands can also close, and a mode in it then isn't listed.", "local_modes": "In r²SCAN none was found about F#1, whose motion is shared among the host's own modes, or only weakly localised.", "light_atoms_in_r²SCAN": [{"atom": "F#1", "neighbours_Å": {"Si#2": 1.873, "Si#3": 1.885, "Sc#4": 2.113}, "principal_axes": [{"axis": "-0.82 -0.49 -0.28", "force_constant_eV/Å²": 11.9, "own_wavenumber_cm⁻¹": 413, "quartiles_cm⁻¹": [350, 440, 450]}, {"axis": "-0.26 -0.11 0.96", "force_constant_eV/Å²": 5.41, "own_wavenumber_cm⁻¹": 278, "quartiles_cm⁻¹": [230, 250, 290]}, {"axis": "-0.50 0.86 -0.04", "force_constant_eV/Å²": 3.86, "own_wavenumber_cm⁻¹": 235, "quartiles_cm⁻¹": [170, 170, 210]}]}], "own_wavenumber_of_F#1_along_its_stiffest_axis": {"by_method_cm⁻¹": {"r²SCAN": 413, "HSE06": 405, "PBEsol": 393, "RPBE": 398}, "methods'_range_as_%_of_their_mean": 5.0}, "bonds_by_method_Å": {"mean from F#1 to Si#2 and Si#3": {"r²SCAN": 1.879, "HSE06": 1.883, "PBEsol": 1.898, "RPBE": 1.903}}, "host_crystal": {"primitive_cell_Å": ["3.0779 0.0000 0.0000", "-1.5390 2.6655 0.0000", "0.0000 0.0000 10.0772"], "supercell_matrices": {"96 sites": [[4, 2, 0], [-2, 2, 0], [1, 2, 1]]}}, "run_times": ["r²SCAN relaxation, force constants and local modes, in VASP, in the small cell (96 atoms): 1,987 s on 16 vCPUs (AMD EPYC).", "HSE06 relaxation and displacements, in VASP, in the small cell (96 atoms): 2,372 s on 32 vCPUs (AMD EPYC).", "PBEsol relaxation and displacements, in VASP, in the small cell (96 atoms): 387 s on 16 vCPUs (Intel Xeon).", "RPBE relaxation and displacements, in VASP, in the small cell (96 atoms): 637 s on 16 vCPUs (AMD EPYC).", "r²SCAN single point at another spin, in VASP, in the small cell (96 atoms): 182 s on 16 vCPUs (AMD EPYC)."]}